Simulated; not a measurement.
{"formula": "Ca2MgIn", "space_group": "Cmcm", "property": "orbital make-up of the electronic states", "method": {"name": "r²SCAN, with Löwdin's projections of the states", "program": "our DFT code", "known_error": "In our tests on 61 crystals, our DFT code and VASP agreed within 0.05 eV on a centre and 1 point on a share nine times in ten, but another choice of orbitals often changes a share by 10 to 60% of itself, and typically moves a centre by 0.1 eV, or by 0.3 for an early metal's d and 0.7 for a metal's p."}, "notes": ["Our DFT code projects the states on free atoms' orbitals, made orthogonal by Löwdin's method, and our own script averages over energy, so counts and shares are approximate.", "A shell's centre is the mean energy of the middle 80% of its filled states, over all its element's atoms, and its marks are the means around their 10% and 90% points. Its count includes its share of the bonds, so a formally empty shell has one too.", "Energies are from the Fermi level, and states are counted down to −17 eV. A shell may have gaps between its marks, so its centre is a mean and needn't be a level. Weight in a distant band can pull a mark far out, and the centre too.", "Densities of states are of both spins, and are converged to about 5%, except beside narrow peaks and in dips. Those at the Fermi level are averaged over about 0.1 eV, so beside a steep edge they take in its tail.", "The rest of the states lies in shells that aren't named, such as most elements' outer s, or in no orbital, as between the atoms. Most metals' empty p shells aren't projected on, so their neighbours' counts and shares take in part of that weight.", "The empty d shell of Ca is projected on for the shares, and not for the counts.", "The d shell of Ca is wide enough to take in part of the neighbours' states, so its weight at the Fermi level can be too high.", "These states are calculated without spin–orbit coupling, which would split In 5p."], "caution": "The crystal's structure or ground state is in some doubt; see the notes after the results.", "values": {"filled_shells": {"In 5s": {"electrons_per_atom": 1.7, "centre_eV": -5.46, "lower_mark_eV": -6.5, "upper_mark_eV": -2.4}, "In 5p": {"electrons_per_atom": 3.7, "centre_eV": -1.57, "lower_mark_eV": -3.3, "upper_mark_eV": -0.5}}, "states_at_the_fermi_level_per_eV_per_atom": 0.55, "mean_states_per_eV_per_atom_in_ranges_from_the_fermi_level": {"−1.5 to 0 eV": 0.58, "−0.3 to 0 eV": 0.51, "0 to 0.3 eV": 0.63, "0 to 1.5 eV": 0.69}, "shares_at_the_fermi_level_percent": {"Ca 3d": 51, "In 5p": 17, "In 5s": 1, "the rest": 31}, "states_at_the_fermi_level_per_eV_per_atom_of_its_element": {"Ca 3d": 0.56, "In 5s": 0.019, "In 5p": 0.36}}, "structure": {"cell": {"a": 9.735, "b": 8.263, "c": 5.973}, "sites": [["Ca", "8g", 0.182, 0.3538, 0.25], ["Mg", "4a", 0, 0, 0], ["In", "4c", 0, 0.6937, 0.25]], "relaxed_in": "r²SCAN", "starting_structure": "a guess, made by putting other elements into another crystal's structure, and relaxing or resizing it with learned potentials"}, "ground_state": {"method": "r²SCAN", "program": "our DFT code", "energy_above_hull_meV_per_atom": 1, "magnetic_order": "none"}, "notes_on_the_results": {"notes": ["Within 1.5 eV of the Fermi level the density of states, per eV and atom and averaged over about 0.1 eV, is highest (0.99) at the upper end of that range. Within 1.5 eV of the Fermi level it is lowest (0.43) at −0.40 eV.", "The remaining notes are on the crystal's structure and ground state.", "Learned potentials relaxed some other structures of this formula and put them higher, and DFT didn't calculate them, so one may still be lower."]}, "run_times": {"this_property": ["Our DFT code, r²SCAN single point with density of states, 2 runs (8 atoms, 6×6×6 k-mesh, 11×11×11 k-mesh for the density of states): 40 to 44 s each on 16 vCPUs (Intel Xeon).", "Of these, the runs added for the analysis of the shells (methods run: r²SCAN) used 12 vCPU-minutes.", "Of these, the runs added for the analysis of the Fermi level (methods run: r²SCAN) used 11 vCPU-minutes.", "A calculation may also rest on runs that weren't added for it."]}}